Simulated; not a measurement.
{"series": "Grain boundaries in CoSi2 (fluorite): the misorientation of the (310) twin, on other planes through [001]", "what_changes": "the plane's inclination to (310)", "about": "These values are gathered from the members' own records, and the series may have further members that aren't given here. A pair of members is compared in the methods that have both. The methods disagree on it if two put it in opposite orders, each by more than any stated margin, and it's otherwise too close to tell if one is within that margin. Signs are counted likewise. A percentage is null where the mean size is within the margin. Agreement between methods doesn't show that they're right.", "quantities": [{"quantity": "the boundary's energy, in J/m²", "methods_and_checks": ["DFT at 0 K in the DFT code, on the lowest form that a search with potentials found, but for any that was set aside. r²SCAN relaxed it, and PBEsol and RPBE are single points, scaled to their own bulk volumes. The boundary has the crystal's own composition. The parted faces keep the boundary's repeat, with no larger reconstruction, and may keep part of the boundary. A larger repeat or a further search may find a weaker cut. Our energies of conducting compounds' boundaries have no lab check, as we found no usable measurement."], "members": [{"member": "0°, Σ5 (310)[001] symmetric tilt boundary", "note": "So one of another composition may be lower. Few or none of the search's random starts led straight to this form, so a lower one may well exist.", "r²SCAN": 1.29, "PBEsol": 1.173, "RPBE": 1.019}, {"member": "18.4°, Σ5 (430)/(100)[001] asymmetric tilt boundary", "note": "So one of another composition may be lower.", "r²SCAN": 1.024, "PBEsol": 0.952, "RPBE": 0.848}, {"member": "45.0°, Σ5 (210)[001] symmetric tilt boundary", "note": "So one of another composition may be lower. Few or none of the search's random starts led straight to this form, so a lower one may well exist.", "r²SCAN": 0.944, "PBEsol": 0.839, "RPBE": 0.799}], "agreement": {"margin": 0.02, "all methods": {"on_each_member's_sign": {"agree": 3, "disagree": 0}, "on_each_pair's_order": {"agree": 3, "disagree": 0}}, "PBEsol against r²SCAN": {"on_each_member's_sign": {"agree": 3, "disagree": 0}, "on_each_pair's_order": {"agree": 3, "disagree": 0}, "mean_difference": -0.098, "mean_absolute_difference_as_percent_of_the_mean_size": 9.0, "mean_absolute_difference_in_changes_between_members_as_percent_of_their_mean_size": 13.0}, "RPBE against r²SCAN": {"on_each_member's_sign": {"agree": 3, "disagree": 0}, "on_each_pair's_order": {"agree": 3, "disagree": 0}, "mean_difference": -0.197, "mean_absolute_difference_as_percent_of_the_mean_size": 18.2, "mean_absolute_difference_in_changes_between_members_as_percent_of_their_mean_size": 36.4}}}, {"quantity": "the work of separation, in J/m²", "methods_and_checks": ["DFT at 0 K in the DFT code, on the lowest form that a search with potentials found, but for any that was set aside. r²SCAN relaxed it, and PBEsol and RPBE are single points, scaled to their own bulk volumes. The boundary has the crystal's own composition. The parted faces keep the boundary's repeat, with no larger reconstruction, and may keep part of the boundary. A larger repeat or a further search may find a weaker cut. Our energies of conducting compounds' boundaries have no lab check, as we found no usable measurement."], "members": [{"member": "0°, Σ5 (310)[001] symmetric tilt boundary", "note": "So one of another composition may be lower. Few or none of the search's random starts led straight to this form, so a lower one may well exist.", "r²SCAN": 3.27, "PBEsol": 3.47, "RPBE": 2.63}, {"member": "18.4°, Σ5 (430)/(100)[001] asymmetric tilt boundary", "note": "So one of another composition may be lower.", "r²SCAN": 3.2, "PBEsol": 3.38, "RPBE": 2.52}, {"member": "45.0°, Σ5 (210)[001] symmetric tilt boundary", "note": "So one of another composition may be lower. Few or none of the search's random starts led straight to this form, so a lower one may well exist.", "r²SCAN": 3.23, "PBEsol": 3.39, "RPBE": 2.59}], "agreement": {"margin": 0.04, "all methods": {"on_each_member's_sign": {"agree": 3, "disagree": 0}, "on_each_pair's_order": {"agree": 1, "disagree": 0, "too_close_to_tell": 2}}, "PBEsol against r²SCAN": {"on_each_member's_sign": {"agree": 3, "disagree": 0}, "on_each_pair's_order": {"agree": 1, "disagree": 0, "too_close_to_tell": 2}, "mean_difference": 0.18, "mean_absolute_difference_as_percent_of_the_mean_size": 5.6, "mean_absolute_difference_in_changes_between_members_as_percent_of_their_mean_size": 57.1}, "RPBE against r²SCAN": {"on_each_member's_sign": {"agree": 3, "disagree": 0}, "on_each_pair's_order": {"agree": 1, "disagree": 0, "too_close_to_tell": 2}, "mean_difference": -0.653, "mean_absolute_difference_as_percent_of_the_mean_size": 20.2, "mean_absolute_difference_in_changes_between_members_as_percent_of_their_mean_size": 57.1}}}, {"quantity": "the excess volume, in Å³/Å²", "methods_and_checks": ["DFT at 0 K in the DFT code, on the lowest form that a search with potentials found, but for any that was set aside. r²SCAN relaxed it, and PBEsol and RPBE are single points, scaled to their own bulk volumes. The boundary has the crystal's own composition. The parted faces keep the boundary's repeat, with no larger reconstruction, and may keep part of the boundary. A larger repeat or a further search may find a weaker cut. Our energies of conducting compounds' boundaries have no lab check, as we found no usable measurement."], "members": [{"member": "0°, Σ5 (310)[001] symmetric tilt boundary", "note": "So one of another composition may be lower. Few or none of the search's random starts led straight to this form, so a lower one may well exist.", "r²SCAN": 0.22}, {"member": "18.4°, Σ5 (430)/(100)[001] asymmetric tilt boundary", "note": "So one of another composition may be lower.", "r²SCAN": 0.07}, {"member": "45.0°, Σ5 (210)[001] symmetric tilt boundary", "note": "So one of another composition may be lower. Few or none of the search's random starts led straight to this form, so a lower one may well exist.", "r²SCAN": -0.14}]}]}